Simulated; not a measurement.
{"film": "amorphous In₂O₃", "defect": "an oxygen vacancy", "series": "Oxygen vacancies in amorphous In₂O₃, from site to site", "method": "Plane-wave PAW DFT in our DFT code, at the one k-point (¼, ¼, ¼) and at the film's own fixed lattice. r²SCAN found the structures, with the middle of a smooth cutoff at 330 eV in the searches and then at 540 eV. HSE06, DD-PBE0 and HISS are single points at those structures, at 510 eV. DD-PBE0 has 1/ε∞ = 0.243 of exact exchange, by the film's calculated ε∞, and HISS is a double range-separated hybrid. An even number of electrons was relaxed without spin, and then tested for a lower magnetic state in r²SCAN, but in the hybrids only at saddles with a narrow gap. \"HSE06, relaxed\" is no single point, but has each structure converged again in HSE06. At each charge DFT relaxed starting structures about the site, and for a full shell that stayed there a learned potential proposed more. The lowest form at the site was taken, which needn't be the lowest in the cell. Where hops were searched, it then settled, step by step, into any lower minimum that it reaches with its electrons kept, either over less than 0.2 eV or, if that minimum is no hop away, by a way no higher than its lowest hop. Values are for the settled form unless they say otherwise. A vacancy lies at that O site of the perfect film which is left over when all O are matched to those by the least movement, so it can move while trapped electrons stay on some of the same metals. An ionised one often settles at another site, and its main level then includes that move. Annealing, which wasn't done, would let an ionised one find lower sites and the glass close up further about it, and so raise its levels. A hop moves an O or H by over 1.5 Å to another site, or changes what an H is bonded to. It keeps any trapped electrons at every minimum and saddle on its way, and in r²SCAN has a barrier back of at least 0.15 eV. Its barrier is r²SCAN's highest saddle over the start, with no zero-point energy or correction for images. Where it has several, those within 0.1 eV of that one were tested too, and some lower ones, as where its prefactor is large. Its rate adds the waiting time over any of them that lengthens the wait by a quarter or more in some method. An untested one may still be the slowest. A rate is along that one way, and counts no time in any minimum but the start. A hop's end may fall further. A single hop may be undone, so these aren't the activation energies of diffusion. Climbing-image nudged elastic bands (NEBs) ran towards the likeliest neighbouring minima. A saddle was sought at each hump, and any that converged was relaxed down both sides, until saddles, or NEBs with no hump, joined the two ends, or a few rounds had run. The lowest hops found are given, with each sort of end in turn. Rates are from harmonic transition-state theory with quantum modes and no thermal expansion, times Skodje and Truhlar's tunnelling factor for a parabolic barrier. A prefactor is one saddle's rate divided by exp(−barrier/kT), so it includes the zero-point energy, which the barrier leaves out. Every method's rate has r²SCAN's prefactor, in which any other mode within 15 cm⁻¹ of zero counts as 15. The modes are the whole cell's, at the lower cutoff. Structures and charges are r²SCAN's. In, Ga and Zn count as bonded to O within 2.65, 2.35 and 2.5 Å, and to H within 2.45, 2.2 and 2.25. A bond to O is broken or made if it passes that by 0.15 Å on both sides. Coordinates are in Å from the O, the vacant site, the H or the middle of two H.", "film's_making": "The film is modelled by 7 cubic, periodic and stoichiometric cells of 180 atoms, with no surface and no hydrogen of their own. A learned potential cooled each from a melt, at 30 K/ps from 1,900 to 700 K, at no pressure. Most compositions were cooled more slowly, but those like this one then tend to crystallise. 5 more of this film's cells were dropped for beginning to crystallise. r²SCAN relaxed the cells to zero pressure, though a cube keeps a shear stress of about 1 GPa, and aged them: it put a vacancy (neutral, and +2) or a proton at each O, or a hydride beside each metal atom, relaxed, undid that and relaxed again, and kept any form that was over 0.04 eV lower with no O–O or metal–metal bond. A wider search can still find lower ones. A sputtered or ALD film isn't made so, and its structure may differ.", "known_errors": "At 34 sites r²SCAN's search was repeated with twice the effort and another seed. Of their 50 lowest barriers, 37 stayed within 0.05 eV. The rest moved by a median of 24%, and three several-fold, mostly as the defect began in another form. At the full cutoff and with opposite finite differences, 12 hops' r²SCAN prefactors moved by 0.08 of a decade (root mean square; 20%), but the harmonic approximation itself wasn't tested. Converged again in cells eight times as large, in r²SCAN at the lower cutoff, 61 barriers moved by 0.10 eV (root mean square; 12% of their mean), and most where the defect rearranges the film widely. Nine more had saddles whose filled level lay over r²SCAN's conduction edge or within 0.3 eV of it, and at least four of those ionised. Even with their electrons kept at the defect, the nine fell by 25% on average (17% in HSE06 at those structures), and two by over 75%. At the same structures, 31 r²SCAN barriers differed in VASP by 0.05 eV (root mean square; 6%). Against the RPA at the same structures, 36 barriers of defects with H were on average 12% lower in r²SCAN, and 7 to 8% in HSE06 and DD-PBE0, while HISS's scattered by 12%. For 24 of bare vacancies, the root mean square difference was 5% in HSE06 and DD-PBE0, 10% in r²SCAN and 14% in HISS. ", "lab_check": "We found no measured barrier or rate that is known to be this defect's, so these values are unchecked. Models of films' anneals and transistors' drift that were built on like calculations have missed their tests against measurements.", "cell": {"atoms": "In72 O108", "side_Å": 13.46, "film's_density_g/cm³": 6.77}, "site": "cell 3, site 100 (In3), an O that was chosen at random, apart from its cell's others", "charges": [{"charge": "+2", "start": {"vacant_O_site_in_the_perfect_film": {"its_metals_(and_how_many_O_each_has)": "In at 2.09 Å (5 O), In at 2.10 Å (4 O), In at 2.17 Å (6 O)", "Bader_charge_e": -1.25, "electron's_potential_energy_over_the_mean_at_O_eV": 0.2}}, "search": "13 relaxations at neighbouring places, 27 NEBs and 34 saddles", "hops": [{"hop": "the vacancy moves", "saddles_on_the_way": 3, "film's_change": {"furthest_move": "O by 2.71 Å", "move_over_0.5_Å": "7 O and 3 In", "bonds_broken": "5 In–O", "bonds_made": "7 In–O"}, "saddle": {"its_unstable_mode_moves_most": "O", "moving_O's_metals": "In at 1.99 Å (4 O), In at 2.03 Å (5 O)", "atoms_within_3.5_Å_of_the_moving_O_xyz": "O 0.00 0.00 0.00; In 1.98 -0.13 -0.16; In -1.28 1.32 0.85; O -2.48 0.92 -0.98; In -1.03 0.88 -2.59; O 2.01 -2.11 -1.14; O -0.28 1.67 2.68; O -1.22 -1.23 -2.69; O 2.74 0.40 1.74; In -0.01 -1.99 2.61", "imaginary_wavenumber_cm⁻¹": 146}, "end": {"metals_about_the_emptied_site": "In3"}, "end_over_the_start_eV": {"r²SCAN": -0.15, "HSE06": -0.11, "DD-PBE0": -0.1, "HISS": -0.03, "HSE06, relaxed": -0.07}, "barrier_eV": {"r²SCAN": 0.52, "HSE06": 0.51, "DD-PBE0": 0.51, "HISS": 0.55, "HSE06, relaxed": 0.53}, "barrier's_range_across_methods": {"eV": 0.04, "percent_of_their_mean": 8}, "zero-point_change_eV": -0.01, "rates": {"100 °C": {"prefactor_THz": 1.8, "log10_of_the_rate_per_second": {"r²SCAN": 5.2, "HSE06": 5.4, "DD-PBE0": 5.3, "HISS": 4.8, "HSE06, relaxed": 5.1}, "range_in_decades": 0.6}, "250 °C": {"prefactor_THz": 1.8, "log10_of_the_rate_per_second": {"r²SCAN": 7.2, "HSE06": 7.4, "DD-PBE0": 7.3, "HISS": 7.0, "HSE06, relaxed": 7.2}, "range_in_decades": 0.4}, "400 °C": {"prefactor_THz": 1.8, "log10_of_the_rate_per_second": {"r²SCAN": 8.4, "HSE06": 8.5, "DD-PBE0": 8.4, "HISS": 8.1, "HSE06, relaxed": 8.3}, "range_in_decades": 0.3}}}, {"hop": "the vacancy moves", "saddles_on_the_way": 3, "at_the_highest": "a rearrangement on the way", "film's_change": {"furthest_move": "O by 1.63 Å", "move_over_0.5_Å": "7 O and 2 In", "bonds_broken": "5 In–O", "bonds_made": "5 In–O"}, "saddle": {"its_unstable_mode_moves_most": "O", "moving_O's_metals": "In at 2.03 Å (4 O), In at 2.04 Å (4 O)", "atoms_within_3.5_Å_of_the_moving_O_xyz": "O 0.00 0.00 0.00; In 0.05 0.61 -1.94; In 1.37 -1.47 0.38; In -1.94 -1.95 0.80; O -0.23 -2.86 -0.05; In 2.04 1.97 0.60; O 1.30 2.35 -1.36; O -2.48 1.69 0.80; O 1.25 -1.67 2.42; O -1.47 2.00 -2.07; O 2.94 -1.31 -0.95; O -0.63 1.37 3.05", "imaginary_wavenumber_cm⁻¹": 148}, "end": {"metals_about_the_emptied_site": "In3"}, "end_over_the_start_eV": {"r²SCAN": 0.23, "HSE06": 0.35, "DD-PBE0": 0.35, "HISS": 0.43}, "barrier_eV": {"r²SCAN": 0.54, "HSE06": 0.58, "DD-PBE0": 0.58, "HISS": 0.64, "HSE06, relaxed": 0.59}, "barrier's_range_across_methods": {"eV": 0.09, "percent_of_their_mean": 16}, "zero-point_change_eV": -0.01, "rates": {"100 °C": {"prefactor_THz": 3.8, "log10_of_the_rate_per_second": {"r²SCAN": 5.2, "HSE06": 4.8, "DD-PBE0": 4.8, "HISS": 4.0, "HSE06, relaxed": 4.6}, "range_in_decades": 1.2}, "250 °C": {"prefactor_THz": 3.8, "log10_of_the_rate_per_second": {"r²SCAN": 7.3, "HSE06": 7.0, "DD-PBE0": 7.0, "HISS": 6.4, "HSE06, relaxed": 6.9}, "range_in_decades": 0.9}, "400 °C": {"prefactor_THz": 3.8, "log10_of_the_rate_per_second": {"r²SCAN": 8.5, "HSE06": 8.3, "DD-PBE0": 8.2, "HISS": 7.8, "HSE06, relaxed": 8.1}, "range_in_decades": 0.7}}, "notes": ["At the end, relaxing in HSE06 led to another structure, with a move of 0.8 Å, so that has no value."]}, {"hop": "the vacancy moves", "saddles_on_the_way": 3, "film's_change": {"furthest_move": "O by 2.95 Å", "move_over_0.5_Å": "8 O and 5 In", "bonds_broken": "8 In–O", "bonds_made": "13 In–O"}, "saddle": {"its_unstable_mode_moves_most": "O", "moving_O's_metals": "In at 2.05 Å (6 O), In at 2.09 Å (4 O), In at 2.21 Å (5 O)", "atoms_within_3.5_Å_of_the_moving_O_xyz": "O 0.00 0.00 0.00; In 0.75 -1.91 0.11; In -1.73 1.10 -0.41; In 1.42 1.61 -0.48; O -0.43 1.72 -1.90; O 1.85 1.65 1.54; In 0.08 -0.70 -2.86; O -1.90 1.74 1.55; O 2.04 -1.14 -1.89; O -0.15 -2.53 -1.71; O 2.28 -1.55 1.50; In -1.23 0.59 3.10; O -0.53 -3.31 1.00", "imaginary_wavenumber_cm⁻¹": 73}, "end": {"metals_about_the_emptied_site": "In4"}, "end_over_the_start_eV": {"r²SCAN": -0.91, "HSE06": -0.8, "DD-PBE0": -0.8, "HISS": -0.74, "HSE06, relaxed": -0.82}, "barrier_eV": {"r²SCAN": 0.55, "HSE06": 0.52, "DD-PBE0": 0.53, "HISS": 0.51, "HSE06, relaxed": 0.53}, "barrier's_range_across_methods": {"eV": 0.04, "percent_of_their_mean": 8}, "zero-point_change_eV": 0.0, "rates": {"100 °C": {"prefactor_THz": 6.6, "log10_of_the_rate_per_second": {"r²SCAN": 5.4, "HSE06": 5.7, "DD-PBE0": 5.6, "HISS": 6.0, "HSE06, relaxed": 5.7}, "range_in_decades": 0.5}, "250 °C": {"prefactor_THz": 6.8, "log10_of_the_rate_per_second": {"r²SCAN": 7.6, "HSE06": 7.8, "DD-PBE0": 7.7, "HISS": 7.9, "HSE06, relaxed": 7.7}, "range_in_decades": 0.4}, "400 °C": {"prefactor_THz": 6.8, "log10_of_the_rate_per_second": {"r²SCAN": 8.7, "HSE06": 8.9, "DD-PBE0": 8.9, "HISS": 9.0, "HSE06, relaxed": 8.9}, "range_in_decades": 0.3}}}]}, {"charge": "0", "start": {"vacant_O_site_in_the_perfect_film": {"its_metals_(and_how_many_O_each_has)": "In at 2.09 Å (5 O), In at 2.10 Å (4 O), In at 2.17 Å (6 O)", "Bader_charge_e": -1.25, "electron's_potential_energy_over_the_mean_at_O_eV": 0.2}, "trapped_electrons": {"of_the_highest_filled_level": "In with 4 O has 18% (and gains 0.52 e), In with 4 O has 17% (and gains 0.52 e)", "closest_of_those_metals": "In–In at 3.11 Å, against 3.68 in the perfect film"}}, "search": "14 relaxations at neighbouring places, 10 NEBs and 11 saddles", "ionising": "It can give electrons to the conduction band. In r²SCAN the lowest such way found has its top 0.00 eV over the start. That is only an upper bound, and has no rate, since the band lies well over its true edge at this k-point.", "hops": "None with a converged saddle and its electrons trapped all the way was found within about 3.5 eV, which doesn't show that there is none."}], "note_on_the_runs": "A run of rough relaxations has up to four, with the time of all and the steps of the longest.", "run_times": ["rough r²SCAN relaxations of a search, in our DFT code, 4 runs (179 atoms): 97 to 399 s each on 8 vCPUs (AMD EPYC).", "rough r²SCAN bands, with their saddles and descents, in our DFT code, 27 runs (179 atoms): 129 to 1,834 s each on 8 vCPUs (AMD EPYC, Intel Xeon).", "r²SCAN saddle search and single point, in our DFT code, 3 runs (179 atoms): 393 to 440 s each on 8 vCPUs (AMD EPYC).", "single points in HSE06, DD-PBE0, HISS, with the search for lower states, in our DFT code, 6 runs (179 atoms): 39 to 64 s each on one H200.", "HSE06 saddle search and single point, in our DFT code, 3 runs (179 atoms): 35 to 83 s each on one H200.", "r²SCAN relaxation and single point, in our DFT code, 4 runs (179 atoms): 288 to 682 s each on 8 vCPUs (AMD EPYC, Intel Xeon).", "HSE06 relaxation and single point, in our DFT code, 3 runs (179 atoms): 21 to 32 s each on one H200.", "the whole cell's rough r²SCAN force constants, by finite differences, in our DFT code, 4 runs (179 atoms): 201 to 206 s each on one H200.", "rough r²SCAN relaxations of a search, in our DFT code, 4 runs (179 atoms): 258 to 1,707 s each on 4 vCPUs (AMD EPYC, Intel Xeon).", "rough r²SCAN bands, with their saddles and descents, in our DFT code, 10 runs (179 atoms): 347 to 3,054 s each on 4 vCPUs (AMD EPYC, Intel Xeon)."]}